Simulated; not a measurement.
{"formula": "Sr4SnTe5", "space_group": "I4", "property": "lattice thermal conductivity", "of": {"temperature_K": 300}, "method": {"name": "the phonons' Boltzmann equation with three-phonon, four-phonon and isotope scattering, and wave-like tunnelling between branches, on forces from r²SCAN+rVV10", "program": "The DFT code, phono3py 4.13 and FourPhonon 1.3, with our own scripts for the force constants", "known_error": "In our test of r²SCAN near 300 K on 44 crystals that are bonded in three dimensions, it lay typically 13% above single crystals' measured values and 50% above polycrystals', and one in ten was off by a factor of 2."}, "notes": ["The crystal is taken as perfectly ordered, and any mixing of its elements on one kind of site, as in a solid solution, would usually lower the conductivity, and greatly if their masses differ widely.", "The conductivity is a mean over directions, for the perfect lattice as it is at 0 K, whether or not that survives to this temperature.", "The force constants were fitted to the forces in 142 randomly displaced supercells, with Born charges found by perturbation theory with r²SCAN.", "The strongest bonds set the cubic forces' share, which says little of a loosely held atom.", "The carriers' medians are weighted by the heat that each mode carries, and that of the free path needn't be the product of the other two. These medians follow whichever modes still carry the heat, so more scattering can raise them.", "Branches are counted from the lowest at each wavevector.", "The phonons' mesh has 882 wavevectors, and a listed mode's share of the heat is that of all its equivalent wavevectors together. The modes nearest Γ also stand for the longer waves that the mesh misses, so their shares, and those of the lowest frequencies, depend on the mesh. The four-phonon rates are sampled at random, so the lifetime and share of a mode that is scattered mostly that way can be far off.", "Tunnelling between branches is in the conductivity, and is left out of the shares of the heat and of the medians.", "An element's sites are numbered in the order in which the structure lists them.", "Wavevectors q are in the reciprocal axes of the conventional cell.", "The values leave out spin–orbit coupling.", "The remaining notes are on the crystal's structure and ground state.", "The gap in r²SCAN+rVV10 is typically 20 to 30% too narrow, by our tests."], "values": {"conductivity_W_per_m_K": 3.1, "conductivity_by_axis_W_per_m_K": {"a": 2.9, "b": 2.9, "c": 3.4}, "isotopically_pure_conductivity_W_per_m_K": 3.1, "conductivity_in_100_nm_grains_W_per_m_K": 2.3, "conductivity_by_axis_within_one_100_nm_grain_W_per_m_K": {"a": 2.1, "b": 2.1, "c": 2.7}, "frequency_below_which_heat_is_carried_in_100_nm_grains_cm-1": {"50%": 50, "90%": 98}, "percent_of_heat_by_the_lowest_three_branches_in_100_nm_grains": 48, "lattice_thermal_diffusivity_mm2_per_s": 2.7, "isochoric_heat_capacity_MJ_per_m3_K": 1.12, "heat_carriers": {"median_free_path_nm": 20, "median_speed_km_per_s": 1.6, "median_lifetime_ps": 11, "percent_of_heat_capacity_that_carries_half_the_heat": 3.4}, "frequency_below_which_heat_is_carried_cm-1": {"50%": 40, "90%": 95}, "percent_of_heat_by_frequency_cm-1": {"0 to 20": 19, "20 to 40": 31, "40 to 60": 17, "60 to 80": 12, "80 to 100": 14, "100 to 120": 3, "over 120": 3}, "percent_of_heat_by_branch": {"1": 33, "2": 17, "3": 10, "4": 3, "5": 2, "6": 1, "7 to 30": 34}, "modes_that_carry_the_most_heat": [{"branch": 1, "at": "q = (1/7, 0, 0)", "equivalent_wavevectors": 4, "frequency_cm-1": 7, "speed_km_per_s": 1.6, "lifetime_ps": 470, "percent_of_heat": 3.9}, {"branch": 1, "at": "q = (1/7, 1/7, 0)", "equivalent_wavevectors": 4, "frequency_cm-1": 11, "speed_km_per_s": 1.6, "lifetime_ps": 260, "percent_of_heat": 1.8}, {"branch": 1, "at": "q = (1/7, 0, 1/9)", "equivalent_wavevectors": 8, "frequency_cm-1": 13, "speed_km_per_s": 2.3, "lifetime_ps": 54, "percent_of_heat": 1.7}, {"branch": 1, "at": "q = (0, 0, 1/9)", "equivalent_wavevectors": 2, "frequency_cm-1": 9, "speed_km_per_s": 1.6, "lifetime_ps": 310, "percent_of_heat": 1.7}, {"branch": 2, "at": "q = (0, 0, 1/9)", "equivalent_wavevectors": 2, "frequency_cm-1": 9, "speed_km_per_s": 1.6, "lifetime_ps": 300, "percent_of_heat": 1.6}, {"branch": 3, "at": "q = (1/7, 0, 1/9)", "equivalent_wavevectors": 8, "frequency_cm-1": 25, "speed_km_per_s": 3.3, "lifetime_ps": 20, "percent_of_heat": 1.4}, {"branch": 2, "at": "q = (1/7, 0, 0)", "equivalent_wavevectors": 4, "frequency_cm-1": 9, "speed_km_per_s": 2.9, "lifetime_ps": 53, "percent_of_heat": 1.3}, {"branch": 1, "at": "q = (2/7, 0, 0)", "equivalent_wavevectors": 4, "frequency_cm-1": 15, "speed_km_per_s": 1.6, "lifetime_ps": 160, "percent_of_heat": 0.9}], "heat_capacity_weighted_anharmonic_linewidth_percent_of_frequency": 1.8, "cubic_forces_at_classical_thermal_displacements_percent_of_harmonic": 22, "four_phonon_percent_of_heat_carrying_phonons_scattering": 21, "tunnelling_percent_of_conductivity": 8}, "structure": {"cell": {"a": 10.467, "c": 6.631}, "sites": [["Sr", "8c", 0.0996, 0.3, 0], ["Sn", "2a", 0, 0, 0.4781], ["Te", "2a", 0, 0, 0.0229], ["Te", "8c", 0.0982, 0.2948, 0.4993]], "relaxed_in": "r²SCAN+rVV10", "starting_structure": "a guess, made by putting other elements into a known structure and scaling its cell"}, "ground_state": {"method": "r²SCAN+rVV10", "program": "dft", "energy_above_hull_meV_per_atom": 23, "magnetic_order": "none"}, "notes_on_the_results": {"notes": ["The conductivity would be 34% higher without four-phonon scattering, and 1% lower in the relaxation-time approximation.", "Our own correction for the longest sound waves, which phono3py's mesh samples poorly, gives 7% of the conductivity.", "The grains' walls are taken to scatter every phonon. The conductivity in grains includes 0.25 W/(m K) of tunnelling, which was calculated again with the walls' scattering added to the modes' widths. The values by axis within one grain include tunnelling.", "Tunnelling isn't calculated again for the mean values without four-phonon scattering and with one isotope of each element, but is held at 0.25 W/(m K).", "By the fitted force constants, the lowest optical mode at Γ is 48 cm⁻¹, moving the atoms mostly along c, with 61% of its kinetic energy on Te (49% on Te1 and 12% on Te2), 28% on Sn and 11% on Sr; and the lowest mode of the waves that double the cell, at q = (1/2, 1/2, 0), is 33 cm⁻¹, moving the atoms mostly along c, with 58% of its kinetic energy on Te (58% on Te2) and 41% on Sr. Under 40 cm⁻¹ the fit can be off by tens of cm⁻¹, and can hide a weak instability. A mode can be low because its atoms are heavy, so these shares needn't show which atom is held most loosely.", "A separate calculation of its harmonic spectrum, by frozen waves, found no imaginary mode at its own wavevectors."]}, "run_times": {"this_property": ["Drawing of randomly displaced supercells: 1 s on 4 vCPUs (AMD EPYC).", "r²SCAN+rVV10 single point, 14 runs (30 atoms, 4 k-points): 13 to 16 s each on 4 vCPUs (AMD EPYC), summing to 3.4 min.", "r²SCAN+rVV10 single point, 132 runs: from 6 s (30 atoms, 2×2×2 k-mesh) to 2.2 min (50 atoms, 12 k-points) on 16 vCPUs, summing to 41 min.", "r²SCAN DFPT permittivity and Born charges with their ground state (10 atoms, 45 k-points, 7×7×7 k-mesh for the density and further k-points of its own for the field's response): 98 s on 16 vCPUs (AMD EPYC).", "phono3py and FourPhonon, phonon Boltzmann transport with three-phonon scattering and randomly sampled four-phonon processes, after a fit of force constants to given forces (10 atoms, 882 three-phonon q-points): 3.1 min on 16 vCPUs (AMD EPYC).", "Together these used 13 vCPU-hours."]}}